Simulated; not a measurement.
{"subject": "Segregation of S to the (10-13)[1-210] symmetric tilt boundary of Ru (hcp)", "series": ["Guests at the (10-13)[1-210] symmetric tilt boundary of Ru (hcp), in which the guest changes", "S at the grain boundaries of Ru (hcp), in which the boundary changes", "S at the (10-13)[1-210] symmetric tilt boundary of hcp metals, in which the host changes"], "method": "Plane-wave PAW r²SCAN, at a cutoff of 450 eV, with no spin–orbit coupling, zero-point energy or entropy. The periodic cell has 132 sites and one guest for every 0.67 nm² of the boundary, 8.1 Å from its images. Its size is fixed, and its second boundary, whose atoms are held, is 13.5 Å away. The learned potential PET-MAD proposed forms at the boundary from 62 starts. r²SCAN relaxed 8 of those forms, mostly the likeliest to be lowest. The perfect crystal, in a cell of 96 sites, was searched likewise. The starts had the guest both on sites and in holes, and an atom that it replaces goes to the perfect crystal. A guest beside a vacancy wasn't tried, and a large one may lie lower there. Relaxations ran to 0.015 eV/Å, looser than the program's default, on 6 k-points with a Gaussian smearing of 0.25 eV. Each energy is a single point on 30 k-points, at a smearing of 0.15 eV, with a search for lower electronic states, extrapolated to no smearing. In those the program solves a few k-points and interpolates to the rest, which isn't its default, and the search's trials take a coarser mesh. The other cells' meshes are about as dense. The other methods are such single points on r²SCAN's lowest structures, scaled to their own volume of Ru: PBEsol (360 eV, lengths × 0.9954) and RPBE (360 eV, lengths × 1.0116). Neighbours are an element's atoms up to 1.25 times as far as its nearest. A segregation energy is a form's energy less that of the guest's lowest form in the perfect crystal, so a negative one means that the boundary binds it. Whether the guest would dissolve or precipitate isn't tested.", "known_errors": "In our tests on 14 cases in metals, twice the area moved the lowest segregation energy by 0.04 eV on average (6% of the mean size, and at most 0.20 eV), and the change in the work of separation by 0.05 eV on average (5% of the mean size, and at most 0.39 eV). Harder searches on other potentials found a form over 0.05 eV lower, in the bulk or at the boundary, in none of 40 random cases, and on the faces in 1 of 40.", "lab_check": "This sort missed its lab check, of segregation energies in metals. Differences between guests' enthalpies in one metal were off by 0.43 eV, or 139% of their measured size. The median of three of our higher-energy boundaries stood for a polycrystal. Ours is the lowest site's energy at 0 K, while a measurement is made hot, and averages over many sites.", "clean_boundary": {"method": "r²SCAN", "crystal": "hcp", "disorientation_deg": 62.47, "energy_J_m2": 0.772, "excess_volume_A": 0.11, "work_of_separation_J_m2": 5.85, "roomiest_hole_radius_A": 2.06, "roomiest_hole_radius_in_the_bulk_A": 1.89, "repeat_in_coincidence_cells": 1, "found_by": "A search of 1,768 trials on interatomic potentials, ranked by the learned PET-MAD, varied the grains' slide, the boundary's number of atoms and its repeat, at the crystal's composition. r²SCAN relaxed the lowest candidates, and this is the lowest of those that ended soundly, or the simplest that ties with it."}, "in_the_perfect_crystal": [{"form": "in place of Ru", "r²SCAN": {"site_without_the_guest": {"neighbours": "12 Ru at a mean 2.67 Å", "Voronoi_volume_A3": 13.5}, "guest_off_that_site_A": 0.47, "guest_to_neighbours_A": {"Ru": [2.36, 2.37, 2.53, 2.53, 2.54, 2.54, 2.8, 2.81]}, "guest_Voronoi_volume_A3": 13.7, "largest_move_of_the_host_A": 0.06, "guest_Bader_charge_e": -0.56}}], "at_the_boundary": [{"form": "in place of Ru, 1.3 Å from the plane", "such_places_per_nm2": 9.0, "r²SCAN": {"site_without_the_guest": {"neighbours": "11 Ru at a mean 2.65 Å", "Voronoi_volume_A3": 13.8}, "guest_off_that_site_A": 0.45, "guest_to_neighbours_A": {"Ru": [2.35, 2.36, 2.39, 2.44, 2.59, 2.82, 2.83, 2.94]}, "guest_Voronoi_volume_A3": 14.0, "largest_move_of_the_host_A": 0.12, "guest_Bader_charge_e": -0.59, "segregation_energy_eV": -1.39}}, {"form": "interstitial, on the plane", "such_places_per_nm2": 4.5, "r²SCAN": {"nearest_site_of_the_clean_cell_A": 2.03, "guest_to_neighbours_A": {"Ru": [2.19, 2.19, 2.21, 2.21, 2.21, 2.21, 2.65, 2.66]}, "guest_Voronoi_volume_A3": 9.9, "largest_move_of_the_host_A": 0.16, "guest_Bader_charge_e": -0.64, "segregation_energy_eV": -1.27}}, {"form": "in place of Ru, on the plane (the tightest site)", "such_places_per_nm2": 4.5, "r²SCAN": {"site_without_the_guest": {"neighbours": "12 Ru at a mean 2.67 Å", "Voronoi_volume_A3": 13.4}, "guest_off_that_site_A": 0.47, "guest_to_neighbours_A": {"Ru": [2.37, 2.38, 2.38, 2.38, 2.62, 2.63, 2.85, 2.86]}, "guest_Voronoi_volume_A3": 13.6, "largest_move_of_the_host_A": 0.11, "guest_Bader_charge_e": -0.59, "segregation_energy_eV": -0.59}}, {"form": "in place of Ru, 0.4 Å from the plane (the roomiest site)", "such_places_per_nm2": 4.5, "r²SCAN": {"site_without_the_guest": {"neighbours": "12 Ru at a mean 2.73 Å", "Voronoi_volume_A3": 14.6}, "guest_off_that_site_A": 0.61, "guest_to_neighbours_A": {"Ru": [2.32, 2.35, 2.37, 2.65, 2.8, 2.87, 2.9]}, "guest_Voronoi_volume_A3": 15.3, "largest_move_of_the_host_A": 0.12, "guest_Bader_charge_e": -0.54, "segregation_energy_eV": -0.52}}, {"form": "in place of Ru, 1.7 Å from the plane", "such_places_per_nm2": 9.0, "r²SCAN": {"site_without_the_guest": {"neighbours": "12 Ru at a mean 2.69 Å", "Voronoi_volume_A3": 13.7}, "guest_off_that_site_A": 0.66, "guest_to_neighbours_A": {"Ru": [2.32, 2.32, 2.43, 2.43, 2.43, 2.85, 2.85]}, "guest_Voronoi_volume_A3": 14.1, "largest_move_of_the_host_A": 0.13, "guest_Bader_charge_e": -0.57, "segregation_energy_eV": -0.46}}, {"form": "in place of Ru, 0.9 Å from the plane", "such_places_per_nm2": 9.0, "r²SCAN": {"site_without_the_guest": {"neighbours": "12 Ru at a mean 2.69 Å", "Voronoi_volume_A3": 13.7}, "guest_off_that_site_A": 0.65, "guest_to_neighbours_A": {"Ru": [2.31, 2.31, 2.35, 2.38, 2.81, 2.83]}, "guest_Voronoi_volume_A3": 14.2, "largest_move_of_the_host_A": 0.14, "guest_Bader_charge_e": -0.54, "segregation_energy_eV": -0.42}}], "lowest_form": {"segregation_energy_eV": {"r²SCAN": -1.39, "PBEsol": -1.35, "RPBE": -1.25}, "agreement": "The methods agree on the sign. In r²SCAN, PBEsol and RPBE the boundary binds the guest. They span 0.14 eV, or 10% of the largest."}, "cohesion": {"method": "The cell is parted at the weakest cut that was found for the clean boundary (others may be as weak) by 13 Å of vacuum, with a dipole correction, and relaxed. The change in the work of separation is the guest's energy on the faces less that in its lowest form at the boundary (Rice and Wang's measure), so a positive one strengthens it and a negative one embrittles it. This is ideal brittle parting, with no plasticity, and it matters only as far as the guest gathers there. r²SCAN relaxed 5 of the potential's forms on the faces.", "lab_check": "This sort passed its lab check, of the sign of a guest's effect on cohesion in metals. Most of those measurements are loose, and the size of the change is unchecked.", "doubts": ["Some of these results are doubtful; see the notes after them."], "with_the_guest_in_its_lowest_form_on_or_just_under_either_face": {"form": "added, 0.8 Å beyond the outermost plane of a face", "r²SCAN": {"guest_to_neighbours_A": {"Ru": [2.4, 2.41, 2.45, 2.45, 2.86]}, "largest_move_of_the_host_A": 0.04, "guest_Bader_charge_e": -0.61, "change_in_work_function_eV": 0.1, "segregation_energy_eV": -4.93}, "change_in_work_of_separation_eV_per_guest": {"r²SCAN": -3.54, "PBEsol": -3.44, "RPBE": -3.37}, "at_this_coverage": {"r²SCAN": {"J_m2": -0.85, "percent_of_the_clean_work": -14.5}}, "agreement": "The methods agree on the sign. In r²SCAN, PBEsol and RPBE it lowers the work of separation of the boundary. They span 0.17 eV, or 5% of the largest."}, "with_the_guest_left_where_that_cut_finds_it": {"form": "1.3 Å beyond the outermost plane of a face, with one Ru site left empty on the other face", "r²SCAN": {"site_without_the_guest": {"neighbours": "7 Ru at a mean 2.60 Å"}, "guest_to_neighbours_A": {"Ru": [2.31, 2.33, 2.33]}, "largest_move_of_the_host_A": 0.11, "guest_Bader_charge_e": -0.54, "change_in_work_function_eV": 0.24, "segregation_energy_eV": -3.88}, "change_in_work_of_separation_eV_per_guest": {"r²SCAN": -2.5, "PBEsol": -2.34, "RPBE": -2.49}, "at_this_coverage": {"r²SCAN": {"J_m2": -0.6, "percent_of_the_clean_work": -10.3}}, "agreement": "The methods agree on the sign. In r²SCAN, PBEsol and RPBE it lowers the work of this parting, which isn't the easiest. They span 0.16 eV, or 6% of the largest."}, "notes_on_the_results": {"doubts": ["In r²SCAN, on the faces, the cell without the guest is magnetic, which may be an artefact."]}}, "structure": {"about": "The lowest form at the boundary, relaxed in r²SCAN, in Å, from the guest outwards. The boundary is normal to z.", "cell": [[8.112, 0.0, 0.0], [4.056, 8.217, 0.0], [0.0, 0.0, 26.949]], "atoms": "S 0.00 0.00 0.00; Ru -1.38 -1.56 -1.09; Ru 1.39 -1.56 -1.09; Ru 0.01 0.44 2.35; Ru 0.00 -2.09 1.26; Ru 0.00 0.22 -2.59; Ru -2.78 0.45 -0.03; Ru 2.80 0.45 -0.03; Ru -1.35 2.21 -1.39; Ru 1.36 2.21 -1.39; Ru -1.38 2.46 1.24; Ru 1.39 2.46 1.24; Ru -2.71 -2.03 1.24; Ru 2.72 -2.03 1.24; Ru -2.70 0.44 2.47; Ru 2.71 0.44 2.47; Ru -2.70 0.20 -2.61; Ru 2.71 0.20 -2.61; Ru -1.36 -1.58 3.54; Ru 1.37 -1.58 3.54; Ru -1.35 -3.96 -0.12; Ru 1.35 -3.96 -0.11; Ru 0.00 -3.56 -2.35; Ru -1.35 -1.81 -3.77; Ru 1.36 -1.81 -3.77; Ru 0.01 2.64 -3.58; Ru -4.05 -1.57 -1.09; Ru -1.34 2.18 3.82; Ru 1.35 2.18 3.82; Ru 4.06 2.24 -1.41; Ru 4.06 2.42 1.21; Ru -1.36 -3.99 2.55; Ru 1.37 -3.99 2.55; Ru 0.00 0.17 5.00; Ru -1.34 0.63 -4.80; Ru 1.35 0.63 -4.80; Ru -2.70 -3.58 -2.36; Ru -2.69 2.65 -3.60; Ru 2.70 2.65 -3.60; Ru -4.05 -1.57 3.55; Ru -4.05 -3.99 -0.11; Ru -2.70 0.17 5.06; Ru 2.71 0.17 5.06; Ru -4.05 -1.82 -3.77; Ru 0.00 -3.59 4.79; Ru 4.06 2.19 3.84; Ru 0.00 -1.36 -6.02; Ru -4.05 -3.98 2.56; Ru 0.00 -3.80 -5.01; Ru 4.06 0.63 -4.80; Ru -2.70 -3.59 4.80; Ru 0.00 2.63 6.03; Ru -1.34 -1.83 6.21; Ru 1.35 -1.83 6.21; Ru 0.00 2.41 -6.21; Ru -2.70 -1.36 -6.02; Ru 2.71 -1.36 -6.02; Ru -2.70 -3.80 -5.01; Ru -5.41 -3.58 -2.36; Ru -2.69 2.63 6.03; Ru 2.70 2.63 6.03; Ru -2.70 2.41 -6.21; Ru 2.71 2.41 -6.21; Ru -1.34 0.62 7.24; Ru 1.35 0.62 7.24; Ru -1.35 0.41 -7.43; Ru 1.36 0.41 -7.43; Ru -4.05 -1.82 6.22; Ru -5.40 -3.59 4.80; Ru -1.35 -3.36 -7.25; Ru 1.36 -3.36 -7.25; Ru -5.40 -3.80 -5.01; Ru 4.06 0.62 7.25; Ru 0.00 -3.82 7.45; Ru 4.06 0.40 -7.43; Ru 0.00 -1.38 8.46; Ru -2.70 -3.81 7.45; Ru 0.00 -1.60 -8.68; Ru -4.05 -3.37 -7.24; Ru -1.35 2.86 -8.41; Ru 0.00 2.40 8.66; Ru 1.36 2.86 -8.41; Ru -2.70 -1.37 8.46; Ru 2.71 -1.37 8.46; Ru -2.70 -1.60 -8.68; Ru 2.71 -1.60 -8.68; Ru -2.70 2.40 8.66; Ru 2.71 2.40 8.66; Ru 0.00 0.84 -9.63; Ru 4.06 2.86 -8.41; Ru -5.41 -3.81 7.45; Ru -1.35 0.40 9.87; Ru 1.36 0.40 9.87; Ru -2.70 0.84 -9.63; Ru 2.71 0.84 -9.63; Ru -1.35 -3.37 9.69; Ru 1.36 -3.37 9.69; Ru -1.35 -3.62 -9.93; Ru 1.35 -3.62 -9.93; Ru 4.06 0.40 9.87; Ru -4.05 -3.37 9.69; Ru -1.35 -1.22 -10.92; Ru 1.36 -1.22 -10.92; Ru 0.00 -1.61 11.12; Ru -1.35 2.85 10.85; Ru 1.36 2.85 10.85; Ru -4.05 -3.62 -9.93; Ru -1.35 2.58 -11.00; Ru 1.36 2.58 -11.00; Ru -2.70 -1.61 11.12; Ru 2.71 -1.61 11.12; Ru -4.05 -1.22 -10.92; Ru 4.06 2.85 10.85; Ru 4.06 2.58 -11.00; Ru 0.00 0.83 12.07; Ru 0.00 0.61 -12.25; Ru -2.70 0.84 12.08; Ru 2.71 0.84 12.08; Ru -2.70 0.61 -12.25; Ru 2.71 0.61 -12.25; Ru 0.00 -3.16 -12.25; Ru -2.70 -3.16 -12.25; Ru -1.35 -3.62 12.37; Ru 1.35 -3.62 12.37; Ru -1.35 -1.22 13.36; Ru 1.36 -1.22 13.36; Ru -4.05 -3.62 12.37; Ru -1.35 2.58 13.44; Ru 1.36 2.58 13.44; Ru -5.40 -3.16 -12.25; Ru -4.05 -1.22 13.36; Ru 4.06 2.58 13.44"}, "run_times": ["relaxations with the learned potential PET-MAD, which propose the guest's sites, 3 runs (96 to 132 atoms): 98 to 295 s each on 16 vCPUs (AMD EPYC).", "r²SCAN relaxation, 14 runs (96 to 133 atoms): 79 to 1,104 s each on 8 vCPUs (AMD EPYC, Intel Xeon).", "r²SCAN single point, with a search for lower electronic states, in the DFT code, 2 runs (96 atoms): 659 to 876 s each on 8 vCPUs (AMD EPYC).", "PBEsol stresses of the perfect crystal, for its lattice, in the DFT code (2 atoms): 13 s on 16 vCPUs (AMD EPYC).", "PBEsol single point, with a search for lower electronic states, in the DFT code, 2 runs (96 atoms): 295 to 444 s each on 8 vCPUs (AMD EPYC).", "RPBE stresses of the perfect crystal, for its lattice, in the DFT code (2 atoms): 13 s on 16 vCPUs (AMD EPYC).", "RPBE single point, with a search for lower electronic states, in the DFT code, 2 runs (96 atoms): 255 to 619 s each on 8 vCPUs (AMD EPYC).", "r²SCAN single point, with a search for lower electronic states, in the DFT code, 7 runs (132 to 133 atoms): 884 to 1,372 s each on 16 vCPUs (AMD EPYC, AMD EPYC 9755, Intel Xeon).", "PBEsol single point, with a search for lower electronic states, in the DFT code (132 atoms): 449 s on 16 vCPUs (Intel Xeon).", "PBEsol single point, with a search for lower electronic states, in the DFT code, 2 runs (132 atoms): 26 to 39 s each on one H200.", "RPBE single point, with a search for lower electronic states, in the DFT code (132 atoms): 526 s on 16 vCPUs (Intel Xeon).", "RPBE single point, with a search for lower electronic states, in the DFT code, 2 runs (132 atoms): 26 to 37 s each on one H200.", "r²SCAN relaxation, 6 runs (132 to 133 atoms): 16 to 24 s each on one H100.", "r²SCAN single point, with a search for lower electronic states, in the DFT code (132 atoms): 282 s on one H200.", "r²SCAN single point, with a search for lower electronic states, in the DFT code, 2 runs (132 to 133 atoms): 214 to 436 s each on one H100.", "PBEsol single point, with a search for lower electronic states, in the DFT code, 2 runs (132 to 133 atoms): 33 to 42 s each on one H100.", "RPBE single point, with a search for lower electronic states, in the DFT code, 2 runs (132 to 133 atoms): 37 to 44 s each on one H100."]}